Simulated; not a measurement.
{"formula": "Cd2PbAs2", "space_group": "P-3m1", "property": "band gap", "method": {"name": "HSE06, without phonons or spin–orbit coupling, but for the values that name the coupling", "program": "dft", "known_error": "In our tests on 27 semiconductors to which it gave under 1 eV, HSE06 missed the measured gap by 0.2 eV on average."}, "notes": ["HSE06's band edges were sought on its k-mesh, at points where the ground state's bands lie at or near their edges, and where its own levels pointed to a narrower gap. So a place that symmetry doesn't fix is usually taken from those bands, and is only rough.", "The change that spin–orbit coupling makes to the gap is from HSE06 made self-consistent with it.", "The gap with the coupling is the one to compare with measurement.", "In our tests on 16 gaps under 4 eV, HSE06 with the coupling was 0.2 eV narrower than measured on average, and it can be 1 eV narrower in an ionic crystal.", "Coordinates of k are in the reciprocal axes of the conventional cell."], "caution": "Some of these results are doubtful; see the notes after them.", "structure": {"cell": {"a": 4.449, "c": 7.285}, "sites": [["Cd", "2d", "1/3", "2/3", 0.3676], ["Pb", "1a", 0, 0, 0], ["As", "2d", "1/3", "2/3", 0.7568]], "relaxed_in": "r²SCAN+rVV10", "starting_structure": "a guess, made by putting other elements into another crystal's structure, and relaxing or resizing it with learned potentials"}, "values": {"band_gap_eV": 0.19, "gap_type": "indirect", "valence_top_at": "near k = (0.03, 0.03, 0.5)", "conduction_bottom_at": "Γ", "least_direct_gap_eV": 0.36, "least_direct_gap_at": "A", "band_gap_with_spin_orbit_eV": 0.06, "gap_type_with_spin_orbit": "direct, or nearly so", "least_direct_gap_with_spin_orbit_eV": 0.06}, "ground_state": {"method": "r²SCAN+rVV10", "program": "dft", "energy_above_hull_meV_per_atom": 0, "band_gap_eV": 0.0, "band_gap_with_spin_orbit_eV": 0.0, "magnetic_order": "none"}, "notes_on_the_results": {"notes": ["In so narrow a gap the coupling may have inverted the bands, which this calculation doesn't check.", "The remaining notes are on the crystal's structure and ground state.", "The ground state's bands, in r²SCAN+rVV10, touch or overlap only slightly, and that functional can close a real gap."]}, "run_times": {"this_property": ["HSE06 single point with band energies, 4 runs (5 atoms, 144 k-points): from 21 s (bands at 3 k-points) to 68 s (bands at 4 k-points) on 16 vCPUs (Intel Xeon), summing to 2.4 min.", "HSE06+SOC single point with band energies, 4 runs (5 atoms, 144 k-points): from 59 s (bands at 1 k-point) to 5.7 min (bands at 4 k-points) on 16 vCPUs, summing to 14 min.", "Together these used 4.4 vCPU-hours."]}}